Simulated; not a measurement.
{"formula": "Pt3CuSi5", "space_group": "C2/c", "property": "orbital make-up of the electronic states", "method": {"name": "r²SCAN, with Löwdin's projections of the states", "program": "our DFT code", "known_error": "In our tests on 61 crystals, our DFT code and VASP agreed within 0.05 eV on a centre and 1 point on a share nine times in ten, but another choice of orbitals often changes a share by 10 to 60% of itself, and typically moves a centre by 0.1 eV, or by 0.3 for an early metal's d and 0.7 for a metal's p."}, "notes": ["Our DFT code projects the states on free atoms' orbitals, made orthogonal by Löwdin's method, and our own script averages over energy, so counts and shares are approximate.", "A shell's centre is the mean energy of the middle 80% of its filled states, over all its element's atoms, and its marks are the means around their 10% and 90% points. Its count includes its share of the bonds, so a formally empty shell has one too.", "Energies are from the Fermi level, and states are counted down to −12 eV, or −17 for Si 3p. A shell may have gaps between its marks, so its centre is a mean and needn't be a level. Weight in a distant band can pull a mark far out, and the centre too.", "Densities of states are of both spins, and are converged to about 5%, except beside narrow peaks and in dips. Those at the Fermi level are averaged over about 0.1 eV, so beside a steep edge they take in its tail.", "The rest of the states lies in shells that aren't named, such as most elements' outer s, or in no orbital, as between the atoms. Most metals' empty p shells aren't projected on, so their neighbours' counts and shares take in part of that weight.", "These states are calculated without spin–orbit coupling, which would split Pt 5d."], "values": {"filled_shells": {"Pt 5d": {"electrons_per_atom": 8.9, "centre_eV": -5.01, "lower_mark_eV": -7.4, "upper_mark_eV": -2.5}, "Cu 3d": {"electrons_per_atom": 9.7, "centre_eV": -2.73, "lower_mark_eV": -4.6, "upper_mark_eV": -1.6}, "Si 3p": {"electrons_per_atom": 2.7, "centre_eV": -4.54, "lower_mark_eV": -8.9, "upper_mark_eV": -0.8}}, "states_at_the_fermi_level_per_eV_per_atom": 0.27, "mean_states_per_eV_per_atom_in_ranges_from_the_fermi_level": {"−1.5 to 0 eV": 0.41, "−0.3 to 0 eV": 0.31, "0 to 0.3 eV": 0.26, "0 to 1.5 eV": 0.22}, "shares_at_the_fermi_level_percent": {"Si 3p": 52, "Pt 5d": 17, "Cu 3d": 6, "the rest": 25}, "states_at_the_fermi_level_per_eV_per_atom_of_its_element": {"Pt 5d": 0.14, "Cu 3d": 0.14, "Si 3p": 0.26}}, "structure": {"cell": {"a": 13.057, "b": 5.802, "c": 7.782, "beta": 106.79}, "sites": [["Pt", "4a", 0, 0, 0], ["Pt", "8f", 0.1777, 0.4849, 0.3393], ["Cu", "4e", 0, 0.6981, 0.25], ["Si", "4e", 0, 0.2652, 0.25], ["Si", "8f", 0.1604, 0.2424, 0.5895], ["Si", "8f", 0.1626, 0.2386, 0.0734]], "relaxed_in": "r²SCAN", "starting_structure": "a guess, made by putting other elements into another crystal's structure, and relaxing or resizing it with learned potentials"}, "ground_state": {"method": "r²SCAN", "program": "our DFT code", "energy_above_hull_meV_per_atom": 22, "magnetic_order": "none"}, "notes_on_the_results": {"notes": ["Within 1.5 eV of the Fermi level the density of states, per eV and atom and averaged over about 0.1 eV, is highest (0.59) at the lower end of that range. Within 1.5 eV of the Fermi level it is lowest (0.18) at +1.00 eV."]}, "run_times": {"this_property": ["Our DFT code, r²SCAN single point with density of states (18 atoms, 245 k-points, 1,521-point k-mesh for the density of states): 99 s on 16 vCPUs (AMD EPYC)."]}}